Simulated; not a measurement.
{"formula": "Zr3Te4", "space_group": "C2/m", "property": "orbital make-up of the electronic states", "method": {"name": "r²SCAN+rVV10, with Löwdin's projections of the states", "program": "our DFT code", "known_error": "In our tests on 61 crystals, our DFT code and VASP agreed within 0.05 eV on a centre and 1 point on a share nine times in ten, but another choice of orbitals often changes a share by 10 to 60% of itself, and typically moves a centre by 0.1 eV, or by 0.3 for an early metal's d and 0.7 for a metal's p."}, "notes": ["Our DFT code projects the states on free atoms' orbitals, made orthogonal by Löwdin's method, and our own script averages over energy, so counts and shares are approximate.", "A shell's centre is the mean energy of the middle 80% of its filled states, over all its element's atoms, and its marks are the means around their 10% and 90% points. Its count includes its share of the bonds, so a formally empty shell has one too.", "Energies are from the Fermi level, and states are counted down to −17 eV. A shell may have gaps between its marks, so its centre is a mean and needn't be a level. Weight in a distant band can pull a mark far out, and the centre too.", "Densities of states are of both spins, and are converged to about 5%, except beside narrow peaks and in dips. Those at the Fermi level are averaged over about 0.1 eV, so beside a steep edge they take in its tail.", "The rest of the states lies in shells that aren't named, such as most elements' outer s, or in no orbital, as between the atoms. Most metals' empty p shells aren't projected on, so their neighbours' counts and shares take in part of that weight.", "These states are calculated without spin–orbit coupling, which would split Te 5p."], "caution": "The crystal's structure or ground state is in some doubt; see the notes after the results.", "values": {"filled_shells": {"Zr 4d": {"electrons_per_atom": 3.1, "centre_eV": -2.54, "lower_mark_eV": null, "upper_mark_eV": -0.3}, "Te 5s": {"electrons_per_atom": 1.7, "centre_eV": -11.97, "lower_mark_eV": -12.6, "upper_mark_eV": -10.0}, "Te 5p": {"electrons_per_atom": 4.4, "centre_eV": -3.65, "lower_mark_eV": -5.3, "upper_mark_eV": -2.1}}, "states_at_the_fermi_level_per_eV_per_atom": 0.51, "mean_states_per_eV_per_atom_in_ranges_from_the_fermi_level": {"−1.5 to 0 eV": 0.39, "−0.3 to 0 eV": 0.6, "0 to 0.3 eV": 0.41, "0 to 1.5 eV": 0.71}, "shares_at_the_fermi_level_percent": {"Zr 4d": 82, "Te 5p": 12, "the rest": 5}, "states_at_the_fermi_level_per_eV_per_atom_of_its_element": {"Zr 4d": 0.98, "Te 5s": 0.004, "Te 5p": 0.11}}, "structure": {"cell": {"a": 15.134, "b": 3.926, "c": 7.294, "beta": 118.45}, "sites": [["Zr", "2a", 0, 0, 0], ["Zr", "4i", 0.2494, 0, 0.3022], ["Te", "4i", 0.1031, 0, 0.449], ["Te", "4i", 0.3643, 0, 0.0412]], "relaxed_in": "r²SCAN+rVV10", "starting_structure": "a guess, made by putting other elements into another crystal's structure, and relaxing or resizing it with learned potentials"}, "ground_state": {"method": "r²SCAN+rVV10", "program": "our DFT code", "energy_above_hull_meV_per_atom": 14, "magnetic_order": "none"}, "notes_on_the_results": {"notes": ["Part of Zr 4d lies far down, among the s bands, which pull its lower mark down to −7.1 eV, so that isn't given as a value.", "Within 1.5 eV of the Fermi level the density of states, per eV and atom and averaged over about 0.1 eV, is highest (1.16) at +0.55 eV. Within 1.5 eV of the Fermi level it is lowest (0.051) at −1.35 eV.", "The remaining notes are on the crystal's structure and ground state.", "Another structure of this formula, one built by analogy with a form of Hf₃Te₄, in space group P6_3/m, lies 13 meV per atom below the crystal."]}, "run_times": {"this_property": ["Our DFT code, r²SCAN+rVV10 single point with density of states (7 atoms, 600 k-points, 2,890-point k-mesh for the density of states): 44 s on 16 vCPUs (AMD EPYC)."]}}